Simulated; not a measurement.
{"property": "nucleation of a metal on a surface: a small cluster", "metal": "Ta", "atoms": 2, "substrate": "Si(100)-(2×1), with one H on each dimer atom", "series": ["Ta clusters on Si(100)-(2×1), with one H on each dimer atom, by the number of atoms", "Clusters of 2 atoms on Si(100)-(2×1), with one H on each dimer atom, by the metal", "Clusters of 2 Ta atoms, by the substrate"], "slab": "The slab was cut from the bulk crystal, with 7 atomic layers and an H-capped back. The lowest 2 layers and their H are held. Its cell has 80 atoms. This is the flat monohydride, whereas a wafer that was last cleaned in HF is rougher and richer in H.", "method": "Plane-wave PAW DFT, with a dipole correction, a 2×2 k-mesh shifted off Γ and 0.03 eV of Gaussian smearing, from which the energies are extrapolated to none. r²SCAN+rVV10 (cutoff 510 eV) chose the structures. PBEsol (510 eV) and rev-vdW-DF2 (510 eV) relaxed those again wherever they give a value, with no wider search. All are on r²SCAN+rVV10's lattice. HSE06+D3(BJ) (510 eV) gives single points on r²SCAN+rVV10's structures. In the DFT code each final energy had a search for lower electronic states with collinear spins, which doesn't try every magnetic order. There is no spin–orbit, zero-point or thermal term, and no vibrations were calculated. The free atom is in each method's lowest state, which needn't be the real atom's.", "search": "The learned potentials PET-MAD-S v1.6.0 and PET-OMat-S v1.0.0 (with D3) and a third one relaxed 486 random, grown and altered starts, some of them as deep as the lone adatom, and any that split or came within 4.3 Å of its periodic image was dropped. r²SCAN+rVV10 at 450 eV on a 1×1 k-mesh shifted off Γ began to relax 12 of their low structures, and went on with 1, of which 1 had the full settings. A potential also chose some of the relaxations' steps, but every structure here ends on DFT's own forces (at most 0.06 eV/Å, or 0.08 in the other relaxed methods). The lone adatom was relaxed from a structure that another search had found.", "definitions": "On the learned potentials most of this metal's clusters break bonds of this surface, so flat and heaped ones aren't compared. The energies are of the lowest structure that was met by relaxing clusters onto the surface, and include any reaction, so the binding against free atoms is only a lower bound. A positive binding is a gain.", "known_errors": "This method missed our own marks against measurements. In r²SCAN+rVV10, dimers' binding on metals had a median error of 47% (0.09 eV; always guessing the measured median gives 34%), too strong in 6 of 14, with the right sign in 10 of 11 changes over 0.1 eV. Lone atoms' binding, nearly all on metals, had a median error of 26% (0.53 eV; always guessing the measured median gives 15%), too strong in 21 of 26, with the right sign in 48 of 62 changes over 0.1 eV. Whether the flat cluster of six is the lower gave the observed wetting in 50 of 59 pairs, and wrongly said 'wets' in 9 and 'does not wet' in 0, while guessing that metals alone are wetted gets 50. No nitride, silica or passivated face was among these. A search of twice the effort from another seed, on 5 random pairs of this sort, ended over 0.1 eV lower for 3 of 10 structures and as much higher for 1 (by at most 0.6 eV, or 4% of that one's binding against free atoms).", "doubts": ["Some of these results are doubtful; see the notes after them."], "energies_eV": {"binding per atom, against lone adatoms": {"r²SCAN+rVV10": 0.65, "PBEsol": 0.44, "rev-vdW-DF2": 0.78, "HSE06+D3(BJ)": 0.56}, "energy per atom over the bulk metal": {"r²SCAN+rVV10": 2.5, "PBEsol": 2.27, "rev-vdW-DF2": 2.36}, "binding per atom, against free atoms": {"r²SCAN+rVV10": 5.8, "PBEsol": 6.66, "rev-vdW-DF2": 5.89, "HSE06+D3(BJ)": 5.74}}, "agreement_on_the_sign": {"binding per atom, against lone adatoms": "all 4 methods agree"}, "structures_in_r²SCAN+rVV10": {"surface_cell_ang": [[10.87, 0.0], [0.0, 10.87]], "lowest": {"shape": "a line", "distances_between_neighbours_ang": [2.45], "each_atom's_nearest_in_the_slab_ang": ["H 1.83, H 1.91, H 1.92, H 1.99, Si 2.58, Si 2.68, Si 2.82", "H 1.85, H 1.98, H 1.99, Si 2.56, Si 2.60, Si 2.67"], "heights_over_the_clean_slab's_highest_atom_but_H_ang": [1.26, 1.28], "slab_bonds_parted": {"H–Si": 3}, "largest_move_of_a_slab_atom_but_H_ang": 0.18, "bader_charge_e": 2.43, "atoms'_Hirshfeld_moments_muB": [-0.4, 0.4], "moment_of_the_cell_muB": 0.0, "highest_filled_and_lowest_empty_level_on_the_mesh_from_the_vacuum_eV": [-4.72, -3.83], "binding_within_the_cluster_lifted_off_and_frozen_eV": 3.59, "binding_of_that_frozen_cluster_to_the_slab_eV": 8.01, "distance_to_its_periodic_image_ang": 9.3, "atoms_from_its_middle_ang": ["Ta 0.86 -0.87 -0.01", "Ta -0.86 0.87 0.01"], "nearest_slab_atoms_ang": ["H 0.68 0.65 -1.00", "H 0.77 0.65 1.14", "H -0.71 -0.77 1.10", "H 0.05 -2.69 -0.02", "Si -0.46 3.12 -1.15", "Si 3.17 -0.52 -1.10", "Si -3.15 0.39 -1.13", "Si -1.44 1.33 -2.56", "Si 1.38 -1.42 -2.58", "Si 0.51 -3.28 -1.43"]}}, "states_in_HSE06+D3(BJ)": {"lowest": {"moment_of_the_cell_muB": 0.0, "highest_filled_and_lowest_empty_level_on_the_mesh_from_the_vacuum_eV": [-4.89, -3.62]}, "clean slab": {"band_edges_from_the_vacuum_on_a_2x2_mesh_through_Gamma_eV": [-5.43, -3.59]}}, "lone_adatom": {"binding_against_the_free_atom_eV": {"r²SCAN+rVV10": 5.15, "PBEsol": 6.22, "rev-vdW-DF2": 5.11, "HSE06+D3(BJ)": 5.18}, "in_r²SCAN+rVV10": {"each_atom's_nearest_in_the_slab_ang": ["H 1.94, Si 2.41, Si 2.50, Si 2.50, Si 2.55, Si 2.68, Si 2.68"], "heights_over_the_clean_slab's_highest_atom_but_H_ang": [-1.16], "slab_bonds_parted": {"Si–Si": 1}, "largest_move_of_a_slab_atom_but_H_ang": 1.12, "bader_charge_e": 0.92, "atoms'_Hirshfeld_moments_muB": [0.4], "moment_of_the_cell_muB": 1.0, "highest_filled_and_lowest_empty_level_on_the_mesh_from_the_vacuum_eV": [-4.37, -3.91]}}, "free_atom's_unpaired_electrons": {"r²SCAN+rVV10": 3.0, "PBEsol": 3.0, "rev-vdW-DF2": 3.0, "HSE06+D3(BJ)": 3.0}, "bulk_metal_cohesive_energy_eV": {"r²SCAN+rVV10": 8.3, "PBEsol": 8.93, "rev-vdW-DF2": 8.26}, "clean_slab_in_r²SCAN+rVV10": {"band_edges_from_the_vacuum_on_a_2x2_mesh_through_Gamma_eV": [-5.19, -3.77]}, "notes_on_the_results": {"doubts": ["The lone adatom lies 1.2 Å below the slab's highest atom but H, and so in the surface or a hollow of it.", "In r²SCAN+rVV10 the lone adatom has sunk into the surface, while 2 of the 2 atoms of the cluster that the energies use lie over 1.5 Å higher. So its bindings against lone adatoms include the cost of bringing those up, and don't say how atoms bind when they meet on top of the surface.", "On the learned potentials, bonds of the slab parted under 100% of the clusters of four that were let down on it. Such structures are many, so a lower one may well have been missed, for the lone adatom too."]}, "run_times": ["relaxations with a learned potential, and not DFT, 3 runs (81 to 82 atoms): 7 to 13 s each on one shared H100.", "search for a cluster's structures on the learned potential PET-MAD-S v1.6.0, 2 runs (81 to 82 atoms): 561 to 652 s each on 8 vCPUs (AMD EPYC, Intel Xeon).", "search for a cluster's structures on the learned potential PET-OMat-S v1.0.0, 2 runs (81 to 82 atoms): 259 to 401 s each on 8 vCPUs (Intel Xeon).", "r²SCAN+rVV10 points of a first look at a cluster, in the DFT code, 11 runs (81 to 82 atoms): 68 to 396 s each on 8 vCPUs (AMD EPYC, AMD EPYC 9755, Intel Xeon).", "r²SCAN+rVV10 points of a first look at a cluster (first steps chosen on PET-MAD-S v1.6.0, corrected to them), in the DFT code, 3 runs (81 to 82 atoms): 93 to 181 s each on 8 vCPUs (AMD EPYC).", "r²SCAN+rVV10 points of a first look at a cluster (first steps chosen on PET-OMat-S v1.0.0, corrected to them), in the DFT code, 2 runs (81 to 82 atoms): 72 to 292 s each on 8 vCPUs (AMD EPYC, AMD EPYC 9755).", "r²SCAN+rVV10 points that relax a cluster, with the search for lower states, in the DFT code (82 atoms): 934 s on 16 vCPUs (Intel Xeon).", "search for a cluster's structures at the lone adatom's depth, on the learned potential PET-MAD-S v1.6.0 (82 atoms): 119 s on 16 vCPUs (AMD EPYC).", "search for a cluster's structures at the lone adatom's depth, on the learned potential PET-OMat-S v1.0.0 (82 atoms): 78 s on 16 vCPUs (Intel Xeon).", "r²SCAN+rVV10 points of a first look at a cluster (first steps chosen on PET-MAD-S v1.6.0, corrected to them), in the DFT code, 2 runs (82 atoms): 27 to 29 s each on one H100.", "r²SCAN+rVV10 points of a first look at a cluster (first steps chosen on PET-OMat-S v1.0.0, corrected to them), in the DFT code, 2 runs (82 atoms): 18 to 21 s each on one H100.", "PBEsol points that relax a cluster, with the search for lower states, in the DFT code (82 atoms): 226 s on 16 vCPUs (Intel Xeon Platinum 8488C).", "rev-vdW-DF2 points that relax a cluster, with the search for lower states, in the DFT code (82 atoms): 185 s on 16 vCPUs (Intel Xeon 6975P-C).", "HSE06+D3(BJ) single point of a cluster on its slab, with the search for lower states, in the DFT code (82 atoms): 639 s on 32 vCPUs (AMD EPYC).", "r²SCAN+rVV10 single points of a cluster lifted off its slab, with the search for lower states, in the DFT code (2 atoms): 134 s on 8 vCPUs (AMD EPYC 9755).", "r²SCAN+rVV10 relaxation of a clean slab (80 atoms): 55 s on 16 vCPUs (AMD EPYC).", "test of whether clusters break a slab's bonds, on the learned potential PET-MAD-S v1.6.0 (84 atoms): 244 s on 4 vCPUs (AMD EPYC).", "test of whether clusters break a slab's bonds, on the learned potential PET-OMat-S v1.0.0 (84 atoms): 184 s on 4 vCPUs (AMD EPYC).", "drawing of a cluster's random starts, 5 runs (81 to 83 atoms): 2 to 3 s each on 4 vCPUs (AMD EPYC).", "r²SCAN+rVV10 points that relax a cluster (first steps chosen on PET-OMat-S v1.0.0, corrected to them), in the DFT code (81 atoms): 31 s on 8 vCPUs (AMD EPYC).", "r²SCAN+rVV10 points that relax a cluster, in the DFT code (81 atoms): 46 s on 8 vCPUs (AMD EPYC).", "r²SCAN+rVV10 points that relax a cluster, with the search for lower states (first steps chosen on PET-OMat-S v1.0.0, corrected to them), in the DFT code (81 atoms): 138 s on 16 vCPUs (AMD EPYC).", "PBEsol relaxation of a clean slab, 2 runs (80 atoms): 13 to 35 s each on 16 vCPUs (AMD EPYC).", "PBEsol points that relax a cluster, with the search for lower states (first steps chosen on PET-OMat-S v1.0.0, corrected to them), in the DFT code (81 atoms): 168 s on 16 vCPUs (Intel Xeon 6975P-C).", "rev-vdW-DF2 relaxation of a clean slab, 2 runs (80 atoms): 22 to 52 s each on 16 vCPUs (AMD EPYC).", "rev-vdW-DF2 points that relax a cluster, with the search for lower states (first steps chosen on PET-OMat-S v1.0.0, corrected to them), in the DFT code (81 atoms): 513 s on 16 vCPUs (Intel Xeon).", "HSE06+D3(BJ) single point of a cluster on its slab, with the search for lower states, in the DFT code (81 atoms): 27 s on one H200.", "r²SCAN+rVV10 points that relax a cluster, with the search for lower states, in the DFT code (81 atoms): 15 s on one H100.", "PBEsol points that relax a cluster, with the search for lower states, in the DFT code (81 atoms): 21 s on one H100.", "rev-vdW-DF2 points that relax a cluster, with the search for lower states, in the DFT code (81 atoms): 18 s on one H100.", "HSE06+D3(BJ) single point of a cluster on its slab, with the search for lower states, in the DFT code (81 atoms): 28 s on one H100.", "r²SCAN+rVV10 single point of a clean slab, with the search for lower states, in the DFT code (80 atoms): 62 s on 16 vCPUs (AMD EPYC).", "r²SCAN+rVV10 states of a free atom in the DFT code (1 atoms): 64 s on 8 vCPUs (AMD EPYC).", "r²SCAN+rVV10 relaxation of a bulk metal in the DFT code (1 atoms): 15 s on 8 vCPUs (AMD EPYC).", "r²SCAN+rVV10 single point of a clean slab, for its band edges, in the DFT code (80 atoms): 10 s on one H200.", "PBEsol single point of a clean slab, with the search for lower states, in the DFT code (80 atoms): 42 s on 16 vCPUs (AMD EPYC).", "PBEsol states of a free atom in the DFT code (1 atoms): 22 s on 8 vCPUs (AMD EPYC).", "PBEsol relaxation of a bulk metal in the DFT code (1 atoms): 12 s on 8 vCPUs (AMD EPYC).", "rev-vdW-DF2 single point of a clean slab, with the search for lower states, in the DFT code (80 atoms): 49 s on 16 vCPUs (AMD EPYC).", "rev-vdW-DF2 states of a free atom in the DFT code (1 atoms): 44 s on 8 vCPUs (AMD EPYC).", "rev-vdW-DF2 relaxation of a bulk metal in the DFT code (1 atoms): 13 s on 8 vCPUs (AMD EPYC).", "HSE06+D3(BJ) single point of a clean slab, with the search for lower states, in the DFT code (80 atoms): 26 s on one H200.", "HSE06+D3(BJ) states of a free atom in the DFT code (1 atoms): 63 s on 8 vCPUs (AMD EPYC).", "HSE06+D3(BJ) single point of a clean slab, for its band edges, in the DFT code (80 atoms): 11 s on one H100."]}